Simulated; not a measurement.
{"formula": "FePd2Cu", "space_group": "I4/mmm", "property": "magnetic ground state among collinear orders", "method": {"name": "r²SCAN", "program": "dft", "known_error": "On metals of V to Ni other than oxides and halides in our tests, it told rightly whether a magnet has a net moment or is an antiferromagnet in 82 of 96, made strong magnets' net moments 14% too large on average, and gave moments to 13 of 22 that have no magnetic order. Its competing phases and elements may have used any of our builds. Put on one zero, their energies agreed within 0.13 meV per atom in nine of ten, but about one magnetic run in fifty ended in another state."}, "notes": ["The moments are spins alone, and a site's is that within a sphere whose radius is about 0.4 of its atom's shortest bond.", "Moments that are too large can reverse the polarisation's sign, as they do in iron.", "In our tests r²SCAN made most magnetic metals' net moments too large, a few by over half. A weak moment can be several times too large, and even a large one may not be real."], "caution": "Some of these results are doubtful; see the notes after them.", "structure": {"cell": {"a": 3.943, "c": 6.946}, "sites": [["Fe", "2a", 0, 0, 0], ["Pd", "4d", 0, 0.5, 0.25], ["Cu", "2b", 0, 0, 0.5]], "relaxed_in": "r²SCAN", "starting_structure": "a guess, made by putting other elements into another crystal's structure, and relaxing or resizing it with learned potentials"}, "values": {"magnetic_order": "ferromagnetic", "kind_of_order_is_decided_in_this_method": true, "net_moment_μB_per_formula_unit": 3.94, "magnetisation_T": 0.85, "site_moments_μB": {"Fe": 3.45, "Pd": 0.29, "Cu": 0.04}, "spin_polarisation_at_fermi_level_percent": -46, "list_of_orders": [{"order": "parallel spins", "energy_meV_per_magnetic_atom": 0}, {"order": "spins opposed in none of the Fe–Fe pairs at 3.95 Å, all at 4.45 Å and none at 6.92 Å", "energy_meV_per_magnetic_atom": 84}, {"order": "spins opposed in none of the Fe–Fe pairs at 3.95 Å, half at 4.45 Å and all at 6.92 Å", "energy_meV_per_magnetic_atom": 86}, {"order": "spins opposed in half of the Fe–Fe pairs at 3.95 Å, 3/4 at 4.45 Å and none at 6.92 Å", "energy_meV_per_magnetic_atom": 117}, {"order": "spins opposed in all of the Fe–Fe pairs at 3.95 Å, half at 4.45 Å and all at 6.92 Å", "energy_meV_per_magnetic_atom": 134}]}, "ground_state": {"method": "r²SCAN", "program": "dft", "energy_above_hull_meV_per_atom": 0}, "notes_on_the_results": {"notes": ["By their coarse meshes of k-points, the list's energies can be several meV off.", "The polarisation is averaged over about 0.1 eV, and is negative since it favours the minority spin.", "This is the lowest state found from nine collinear starts. The list's distances and energies, per Fe, are from rougher runs with fewer k-points, on the structure relaxed from parallel spins. With the two compared states relaxed and with the full k-points, the best other state lies 80 meV per Fe higher. The list leaves out further states, from +133 up."]}}